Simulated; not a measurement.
{"series": "Ru clusters on hydroxylated monoclinic HfO₂(-111), with 2.3 terminal OH and 2.3 bridging OH per nm²", "what_changes": "the number of atoms", "about": "These values are gathered from the members' own records, and the series may have further members that aren't given here. A pair of members is compared in the methods that have both. The methods disagree on it if two put it in opposite orders, each by more than any stated margin, and it's otherwise too close to tell if one is within that margin. Signs are counted likewise. A percentage is null where the mean size is within the margin. Agreement between methods doesn't show that they're right.", "quantities": [{"quantity": "heaped less flat, for the whole cluster (positive if flat is lower), in eV", "methods_and_checks": ["Slab DFT in our DFT code, on the lowest flat and heaped clusters that a search with learned potentials and DFT found. Each semilocal method relaxed those, and any hybrid's or VASP's values are single points. A positive binding is a gain. One that breaks or much stretches a bond of the slab counts as reacted, and is used only where no other was found, or where most clusters react. A cluster is heaped if an atom sits on top of others, or stands over 1.2 Å above one and clearly further from the slab, so an upright one counts. Any other is called flat, and can be tilted, puckered or even three-dimensional. Either may be a saddle. This method missed our own marks against measurements. In r²SCAN+rVV10, dimers' binding on metals had a median error of 47% (0.09 eV; always guessing the measured median gives 34%), too strong in 6 of 14, with the right sign in 10 of 11 changes over 0.1 eV. Lone atoms' binding, nearly all on metals, had a median error of 26% (0.53 eV; always guessing the measured median gives 15%), too strong in 21 of 26, with the right sign in 48 of 62 changes over 0.1 eV. Whether the flat cluster of six is the lower gave the observed wetting in 50 of 59 pairs, and wrongly said 'wets' in 9 and 'does not wet' in 0, while guessing that metals alone are wetted gets 50. No nitride, silica or passivated face was among these. The search can miss a form's lowest cluster, and the slab, its mesh or a sheet's cell can be too small. A search of twice the effort from another seed, on 25 random pairs whose surface mostly stays intact, ended over 0.1 eV lower for 8 of 129 structures and as much higher for 1 (by at most 1.2 eV, or 11% of that one's binding against free atoms). It found 6 forms that the first hadn't, and missed 3. With a denser mesh (and a metal one layer thicker) or a wider sheet, the binding per atom of 12 clusters of four against free atoms moved by at most 0.09 eV (2%). Heaped less flat moved by at most 0.11 eV (10% of its mean size), but for one case whose new search missed the lowest heap, by 2.0 eV."], "members": [{"member": "2 atoms", "note": "Its own record lists doubts.", "r²SCAN+rVV10": 0.49, "PBEsol": 0.95, "rev-vdW-DF2": 0.84, "HSE06+D3(BJ)": 0.53}, {"member": "3 atoms", "note": "Its own record lists doubts.", "r²SCAN+rVV10": 0.35, "PBEsol": 0.15, "rev-vdW-DF2": 0.1}, {"member": "4 atoms", "note": "A reacted structure lies 0.7 eV lower in r²SCAN+rVV10. Its own record lists doubts.", "r²SCAN+rVV10": 0.07, "PBEsol": 0.45, "rev-vdW-DF2": 0.38}, {"member": "5 atoms", "note": "Its flat form's atoms differ in height by 0.9 Å, so that form isn't a level layer. A reacted structure lies 0.5 eV lower in r²SCAN+rVV10. Its own record lists doubts.", "r²SCAN+rVV10": -0.89, "PBEsol": -0.82, "rev-vdW-DF2": -0.94}, {"member": "6 atoms", "note": "Its flat form's atoms differ in height by 0.9 Å, so that form isn't a level layer. A reacted structure lies 0.4 eV lower in r²SCAN+rVV10. Its own record lists doubts.", "r²SCAN+rVV10": -3.13, "rev-vdW-DF2": -3.58, "HSE06+D3(BJ)": -2.56}], "agreement": {"margin": 0.05, "all methods": {"on_each_member's_sign": {"agree": 5, "disagree": 0}, "on_each_pair's_order": {"agree": 9, "disagree": 1}}, "rev-vdW-DF2 against r²SCAN+rVV10": {"on_each_member's_sign": {"agree": 5, "disagree": 0}, "on_each_pair's_order": {"agree": 9, "disagree": 1}, "mean_difference": -0.018, "mean_absolute_difference_as_percent_of_the_mean_size": 28.6, "mean_absolute_difference_in_changes_between_members_as_percent_of_their_mean_size": 25.5}, "PBEsol against r²SCAN+rVV10": {"on_each_member's_sign": {"agree": 4, "disagree": 0}, "on_each_pair's_order": {"agree": 5, "disagree": 1}, "mean_difference": 0.178, "mean_absolute_difference_as_percent_of_the_mean_size": 61.7, "mean_absolute_difference_in_changes_between_members_as_percent_of_their_mean_size": 51.8}, "HSE06+D3(BJ) against r²SCAN+rVV10": {"on_each_member's_sign": {"agree": 2, "disagree": 0}, "on_each_pair's_order": {"agree": 1, "disagree": 0}, "mean_difference": 0.305, "mean_absolute_difference_as_percent_of_the_mean_size": 16.9, "mean_absolute_difference_in_changes_between_members_as_percent_of_their_mean_size": 14.6}}}, {"quantity": "binding of the last atom, against a lone adatom, in eV", "methods_and_checks": ["Slab DFT in our DFT code, on the lowest flat and heaped clusters that a search with learned potentials and DFT found. Each semilocal method relaxed those, and any hybrid's or VASP's values are single points. A positive binding is a gain. One that breaks or much stretches a bond of the slab counts as reacted, and is used only where no other was found, or where most clusters react. A cluster is heaped if an atom sits on top of others, or stands over 1.2 Å above one and clearly further from the slab, so an upright one counts. Any other is called flat, and can be tilted, puckered or even three-dimensional. Either may be a saddle. This method missed our own marks against measurements. In r²SCAN+rVV10, dimers' binding on metals had a median error of 47% (0.09 eV; always guessing the measured median gives 34%), too strong in 6 of 14, with the right sign in 10 of 11 changes over 0.1 eV. Lone atoms' binding, nearly all on metals, had a median error of 26% (0.53 eV; always guessing the measured median gives 15%), too strong in 21 of 26, with the right sign in 48 of 62 changes over 0.1 eV. Whether the flat cluster of six is the lower gave the observed wetting in 50 of 59 pairs, and wrongly said 'wets' in 9 and 'does not wet' in 0, while guessing that metals alone are wetted gets 50. No nitride, silica or passivated face was among these. The search can miss a form's lowest cluster, and the slab, its mesh or a sheet's cell can be too small. A search of twice the effort from another seed, on 25 random pairs whose surface mostly stays intact, ended over 0.1 eV lower for 8 of 129 structures and as much higher for 1 (by at most 1.2 eV, or 11% of that one's binding against free atoms). It found 6 forms that the first hadn't, and missed 3. With a denser mesh (and a metal one layer thicker) or a wider sheet, the binding per atom of 12 clusters of four against free atoms moved by at most 0.09 eV (2%). Heaped less flat moved by at most 0.11 eV (10% of its mean size), but for one case whose new search missed the lowest heap, by 2.0 eV."], "members": [{"member": "2 atoms", "note": "Its own record lists doubts.", "r²SCAN+rVV10": 0.61, "PBEsol": 1.36, "rev-vdW-DF2": 1.28, "HSE06+D3(BJ)": 0.3}, {"member": "3 atoms", "note": "Its own record lists doubts.", "r²SCAN+rVV10": 1.75, "PBEsol": 1.57, "rev-vdW-DF2": 1.5}, {"member": "4 atoms", "note": "A reacted structure lies 0.7 eV lower in r²SCAN+rVV10. Its own record lists doubts.", "r²SCAN+rVV10": 1.92, "PBEsol": 2.94, "rev-vdW-DF2": 2.76}, {"member": "5 atoms", "note": "Its flat form's atoms differ in height by 0.9 Å, so that form isn't a level layer. A reacted structure lies 0.5 eV lower in r²SCAN+rVV10. Its own record lists doubts.", "r²SCAN+rVV10": 2.13, "PBEsol": 2.89, "rev-vdW-DF2": 2.75}, {"member": "6 atoms", "note": "Its flat form's atoms differ in height by 0.9 Å, so that form isn't a level layer. A reacted structure lies 0.4 eV lower in r²SCAN+rVV10. Its own record lists doubts.", "r²SCAN+rVV10": 2.48, "rev-vdW-DF2": 3.06}], "agreement": {"margin": 0.05, "all methods": {"on_each_member's_sign": {"agree": 5, "disagree": 0}, "on_each_pair's_order": {"agree": 9, "disagree": 0, "too_close_to_tell": 1}}, "rev-vdW-DF2 against r²SCAN+rVV10": {"on_each_member's_sign": {"agree": 5, "disagree": 0}, "on_each_pair's_order": {"agree": 9, "disagree": 0, "too_close_to_tell": 1}, "mean_difference": 0.492, "mean_absolute_difference_as_percent_of_the_mean_size": 33.3, "mean_absolute_difference_in_changes_between_members_as_percent_of_their_mean_size": 55.1}, "PBEsol against r²SCAN+rVV10": {"on_each_member's_sign": {"agree": 4, "disagree": 0}, "on_each_pair's_order": {"agree": 5, "disagree": 0, "too_close_to_tell": 1}, "mean_difference": 0.588, "mean_absolute_difference_as_percent_of_the_mean_size": 42.3, "mean_absolute_difference_in_changes_between_members_as_percent_of_their_mean_size": 76.3}}}, {"quantity": "energy per atom over the bulk metal, in eV", "methods_and_checks": ["Slab DFT in our DFT code, on the lowest flat and heaped clusters that a search with learned potentials and DFT found. Each semilocal method relaxed those, and any hybrid's or VASP's values are single points. A positive binding is a gain. One that breaks or much stretches a bond of the slab counts as reacted, and is used only where no other was found, or where most clusters react. A cluster is heaped if an atom sits on top of others, or stands over 1.2 Å above one and clearly further from the slab, so an upright one counts. Any other is called flat, and can be tilted, puckered or even three-dimensional. Either may be a saddle. This method missed our own marks against measurements. In r²SCAN+rVV10, dimers' binding on metals had a median error of 47% (0.09 eV; always guessing the measured median gives 34%), too strong in 6 of 14, with the right sign in 10 of 11 changes over 0.1 eV. Lone atoms' binding, nearly all on metals, had a median error of 26% (0.53 eV; always guessing the measured median gives 15%), too strong in 21 of 26, with the right sign in 48 of 62 changes over 0.1 eV. Whether the flat cluster of six is the lower gave the observed wetting in 50 of 59 pairs, and wrongly said 'wets' in 9 and 'does not wet' in 0, while guessing that metals alone are wetted gets 50. No nitride, silica or passivated face was among these. The search can miss a form's lowest cluster, and the slab, its mesh or a sheet's cell can be too small. A search of twice the effort from another seed, on 25 random pairs whose surface mostly stays intact, ended over 0.1 eV lower for 8 of 129 structures and as much higher for 1 (by at most 1.2 eV, or 11% of that one's binding against free atoms). It found 6 forms that the first hadn't, and missed 3. With a denser mesh (and a metal one layer thicker) or a wider sheet, the binding per atom of 12 clusters of four against free atoms moved by at most 0.09 eV (2%). Heaped less flat moved by at most 0.11 eV (10% of its mean size), but for one case whose new search missed the lowest heap, by 2.0 eV."], "members": [{"member": "2 atoms", "note": "Its own record lists doubts.", "r²SCAN+rVV10": 3.65, "PBEsol": 3.89, "rev-vdW-DF2": 3.68}, {"member": "3 atoms", "note": "Its own record lists doubts.", "r²SCAN+rVV10": 3.16, "PBEsol": 3.59, "rev-vdW-DF2": 3.39}, {"member": "4 atoms", "note": "A reacted structure lies 0.7 eV lower in r²SCAN+rVV10. Its own record lists doubts.", "r²SCAN+rVV10": 2.88, "PBEsol": 3.1, "rev-vdW-DF2": 2.93}, {"member": "5 atoms", "note": "Its flat form's atoms differ in height by 0.9 Å, so that form isn't a level layer. A reacted structure lies 0.5 eV lower in r²SCAN+rVV10. Its own record lists doubts.", "r²SCAN+rVV10": 2.67, "PBEsol": 2.82, "rev-vdW-DF2": 2.66}, {"member": "6 atoms", "note": "Its flat form's atoms differ in height by 0.9 Å, so that form isn't a level layer. A reacted structure lies 0.4 eV lower in r²SCAN+rVV10. Its own record lists doubts.", "r²SCAN+rVV10": 2.47, "rev-vdW-DF2": 2.42}], "agreement": {"margin": 0.04, "all methods": {"on_each_member's_sign": {"agree": 5, "disagree": 0}, "on_each_pair's_order": {"agree": 10, "disagree": 0}}, "rev-vdW-DF2 against r²SCAN+rVV10": {"on_each_member's_sign": {"agree": 5, "disagree": 0}, "on_each_pair's_order": {"agree": 10, "disagree": 0}, "mean_difference": 0.05, "mean_absolute_difference_as_percent_of_the_mean_size": 2.5, "mean_absolute_difference_in_changes_between_members_as_percent_of_their_mean_size": 21.8}, "PBEsol against r²SCAN+rVV10": {"on_each_member's_sign": {"agree": 4, "disagree": 0}, "on_each_pair's_order": {"agree": 6, "disagree": 0}, "mean_difference": 0.26, "mean_absolute_difference_as_percent_of_the_mean_size": 8.4, "mean_absolute_difference_in_changes_between_members_as_percent_of_their_mean_size": 26.7}}}]}